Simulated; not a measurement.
{"material": "amorphous Si₆₇La₁₄Sr₁₄Sc₅ oxynitride with 22% N", "family": "silicate, aluminate and oxynitride glasses", "design": {"Al": 0, "Mg": 0, "Sr": 14, "La": 14, "Y": 0, "Sc": 5, "Ta": 0, "Ti": 0, "nitrogen": 22}, "nominal_atomic_percent": {"Si": 25.87, "La": 5.41, "Sr": 5.41, "Sc": 1.93, "O": 47.88, "N": 13.51}, "method": "One small cell of this glass, which a learned potential quenched from the melt. r²SCAN in the DFT code relaxed the atoms without spin, in a cell whose volume the potential had set, and HSE06 was run on the result. A gap lies between a cell's highest filled and lowest empty levels at Γ, so tail and defect states count. The formation energy is from the elements' crystals and O₂ and N₂ molecules, with no correction. The quench is many orders of magnitude faster than any real melt's, and the glass has no hydrogen or pores, so a deposited film may be denser or lighter. This composition may crystallise, unmix or lose nitrogen when it is really melted.", "check_against_measurements": "None of these values has been checked against measurements.", "atoms_in_the_cell": {"La": 4, "N": 11, "O": 37, "Sc": 1, "Si": 21, "Sr": 4}, "shows_crystalline_order": false, "formation_energy_ev_per_atom": -2.626, "r2scan_gap_ev": 3.512, "hse06_gap_ev": 4.509, "relaxation": {"converged": true, "steps": 7, "energy_change_ev": -0.122, "largest_force_left_ev_per_angstrom": 0.031}, "structure_from_the_learned_potential": {"cubic_cell_side_angstrom": 10.306, "positions_angstrom": {"La": [[5.751, 6.424, 8.145], [0.632, 0.404, 5.578], [3.852, 3.887, 6.136], [0.953, 0.757, 1.462]], "N": [[6.017, 5.199, 2.365], [4.518, 0.132, 2.732], [0.821, 6.75, 7.627], [1.144, 4.909, 5.608], [5.126, 7.823, 2.241], [2.673, 8.995, 0.913], [10.126, 8.127, 10.072], [1.028, 4.207, 9.144], [8.667, 3.086, 0.01], [7.85, 6.676, 1.51], [0.656, 1.687, 9.503]], "O": [[1.645, 9.001, 8.724], [7.12, 0.962, 9.191], [6.952, 9.472, 3.494], [2.907, 2.39, 7.943], [4.434, 8.124, 7.307], [5.242, 6.483, 0.065], [8.437, 4.002, 2.59], [7.773, 9.23, 0.594], [4.05, 1.892, 4.946], [1.196, 9.646, 3.532], [4.518, 2.862, 2.561], [8.68, 0.359, 4.897], [7.873, 5.9, 4.3], [0.448, 2.575, 6.936], [6.469, 1.669, 3.894], [6.769, 8.71, 8.501], [3.784, 4.876, 4.108], [7.808, 6.44, 6.862], [0.366, 2.612, 4.449], [3.212, 1.203, 0.587], [0.247, 7.517, 4.867], [3.278, 5.303, 8.14], [6.103, 4.734, 6.084], [2.085, 6.68, 10.04], [9.741, 9.16, 7.226], [2.708, 7.102, 5.57], [6.135, 3.485, 8.89], [3.431, 4.956, 1.613], [8.786, 4.042, 5.907], [6.586, 2.45, 1.004], [4.862, 8.649, 4.846], [9.667, 8.436, 2.37], [0.571, 3.079, 1.427], [5.205, 9.873, 0.031], [2.702, 9.702, 6.137], [1.589, 7.022, 2.635], [8.552, 1.317, 2.376]], "Sc": [[3.333, 6.998, 1.527]], "Si": [[5.353, 9.047, 3.331], [4.532, 4.489, 2.756], [8.844, 8.046, 0.999], [1.786, 5.697, 8.674], [7.127, 2.536, 9.695], [7.707, 0.636, 3.665], [1.347, 2.649, 8.314], [7.636, 5.217, 5.81], [0.061, 3.625, 5.685], [8.098, 2.732, 1.619], [0.654, 8.123, 3.36], [4.841, 1.619, 3.586], [0.067, 3.151, 10.187], [3.631, 8.404, 5.932], [3.962, 10.175, 1.114], [7.648, 5.424, 2.767], [1.183, 6.55, 5.916], [0.185, 8.241, 8.272], [6.078, 6.691, 1.438], [1.57, 8.262, 10.193], [6.757, 9.742, 9.716]], "Sr": [[7.641, 8.731, 6.125], [3.625, 0.041, 8.323], [1.367, 4.554, 3.084], [4.028, 3.399, 10.146]]}}, "structure_relaxed_by_dft": {"cubic_cell_side_angstrom": 10.306, "positions_angstrom": {"La": [[5.74, 6.445, 8.135], [0.625, 0.448, 5.568], [3.939, 3.85, 6.154], [0.962, 0.794, 1.399]], "N": [[6.001, 5.178, 2.373], [4.524, 0.124, 2.712], [0.832, 6.796, 7.628], [1.12, 4.942, 5.605], [5.123, 7.805, 2.248], [2.688, 8.984, 0.916], [10.129, 8.113, 10.079], [1.027, 4.218, 9.125], [8.648, 3.079, 0.009], [7.835, 6.643, 1.511], [0.649, 1.702, 9.496]], "O": [[1.633, 9.033, 8.746], [7.157, 0.909, 9.214], [6.944, 9.476, 3.507], [2.897, 2.39, 7.932], [4.428, 8.156, 7.294], [5.247, 6.467, 0.071], [8.41, 3.961, 2.603], [7.781, 9.177, 0.623], [4.062, 1.861, 4.936], [1.165, 9.695, 3.498], [4.473, 2.847, 2.53], [8.661, 0.384, 4.901], [7.887, 5.88, 4.287], [0.448, 2.594, 6.937], [6.459, 1.683, 3.864], [6.802, 8.674, 8.526], [3.787, 4.813, 4.128], [7.795, 6.477, 6.847], [0.362, 2.647, 4.46], [3.244, 1.175, 0.53], [0.264, 7.585, 4.897], [3.274, 5.306, 8.128], [6.123, 4.743, 6.088], [2.103, 6.683, 10.028], [9.734, 9.216, 7.251], [2.712, 7.105, 5.564], [6.094, 3.382, 8.872], [3.434, 4.978, 1.624], [8.784, 4.066, 5.947], [6.585, 2.399, 1.008], [4.839, 8.663, 4.835], [9.668, 8.361, 2.388], [0.573, 3.12, 1.412], [5.224, 9.845, 0.021], [2.683, 9.711, 6.127], [1.634, 7.051, 2.699], [8.561, 1.302, 2.376]], "Sc": [[3.328, 7.012, 1.548]], "Si": [[5.352, 9.044, 3.33], [4.512, 4.47, 2.76], [8.853, 7.995, 1.021], [1.784, 5.71, 8.655], [7.107, 2.487, 9.704], [7.698, 0.646, 3.663], [1.347, 2.66, 8.306], [7.648, 5.239, 5.818], [0.05, 3.655, 5.7], [8.088, 2.71, 1.612], [0.666, 8.157, 3.383], [4.83, 1.618, 3.557], [0.051, 3.171, 10.176], [3.612, 8.411, 5.925], [3.986, 10.155, 1.095], [7.632, 5.38, 2.77], [1.18, 6.577, 5.919], [0.187, 8.283, 8.269], [6.073, 6.659, 1.442], [1.589, 8.263, 10.194], [6.783, 9.703, 9.739]], "Sr": [[7.643, 8.783, 6.154], [3.65, 0.052, 8.28], [1.395, 4.564, 3.121], [3.989, 3.426, 10.125]]}}, "run_times": ["a learned potential's quench at 7 K/ps in LAMMPS, 4 melts to a run, 4 runs (399 to 401 atoms): 3,653 to 4,349 s each on 4 vCPUs (AMD EPYC).", "a learned potential's quench of 6 small cells in LAMMPS (80 atoms): 192 s on 4 vCPUs (AMD EPYC).", "r²SCAN relaxation, 6 runs (78 to 83 atoms): 40 to 117 s each on 16 vCPUs (Intel Xeon).", "r²SCAN single point, 6 runs (78 to 83 atoms): 7 to 28 s each on 16 vCPUs (Intel Xeon).", "HSE06 single point, 6 runs (78 to 83 atoms): 16 to 42 s each on 16 vCPUs (AMD EPYC, Intel Xeon)."]}